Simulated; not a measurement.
{"subject": "Diffusion of the Si interstitial along the (110) twin boundary of NiSi (MnP type)", "series": ["Interstitials diffusing along the (110) twin boundary of NiSi (MnP type), in which the moving element changes", "Diffusion of the Si interstitial along grain boundaries of NiSi (MnP type), in which the boundary changes"], "method": "Plane-wave PAW r²SCAN, at a cutoff of 480 eV, with no spin–orbit coupling, zero-point energy, tunnelling or entropy. The periodic cell has 144 sites and one defect, 8.3 Å from its images. Its size is fixed, as are the atoms at its second boundary, 12.5 Å away. The perfect crystal's cell has 96 sites, and meshes that are about as dense. A learned potential proposed the defect's forms and the hops between them, some of several atoms at once, within about 4.5 Å of the boundary. An optimiser of ours then relaxed on r²SCAN's forces the forms that might be lowest, and the forms and saddles of the lowest routes, aiming at 0.03 eV/Å, on 6 k-points and with a Gaussian smearing of 0.25 eV. Those runs had no spin. Each relaxed hop was traced from end to end, in steps that move no atom by more than about 1 Å, so a short one may have no points but its ends and its top. No frequencies were calculated. Each energy is a single point on 36 k-points, with a search for lower electronic states, extrapolated from a smearing of 0.15 eV. There the program solves a few k-points and interpolates to the rest, and the search's trials take a coarser mesh. The other methods are such single points on r²SCAN's deciding structures, on 36 k-points, scaled to their own volume of NiSi: PBEsol (360 eV, lengths × 0.9978) and RPBE (360 eV, lengths × 1.0162). Lengths, charges and moments are r²SCAN's. A route is a chain of hops that carries the defect on without end, at least partly along the named direction, and its migration barrier is its highest point over that defect's lowest form. Forms with Si on the other element's site, beside an extra atom of that, were sought too, and a barrier counts from one if it's lowest. Hops to them weren't sought systematically, though any that turned up count, and that atom wasn't followed away. The clean boundary has the crystal's composition, and a strongly bound defect may mean that a real one doesn't. Each migration barrier counts from the lowest state in its own cell, so where the boundary binds the mover it can have a higher one than the crystal and still carry more.", "known_errors": "In random cases without a gap, a second search, twice as hard and on another potential, changed the easiest direction's value by 0.03 eV on average (2% of the mean value), and by over 0.1 eV in 4 of 32, and the other direction's by 0.02 eV on average (1% of the mean value), and by over 0.1 eV in 3 of 32. In tests, mostly of metals' grain boundaries, a new search in a cell of about twice the area changed the easiest direction's value by 0.15 eV on average (8% of the mean value), and by over 0.1 eV in 7 of 12, and the other direction's by 0.13 eV on average (6% of the mean value), and by over 0.1 eV in 3 of 11. One ordered boundary or interface at 0 K isn't a real one, which is more disordered and has many routes.", "lab_check": "Too few measurements could be compared to pass or fail our migration barriers in conducting compounds. The mean error of r²SCAN was 1.56 eV for 3 loosely measured activation energies of guests in films of TiN (205% of their size, with all of ours too high). Such measurements disagree widely, and a film may have open gaps between its grains.", "clean_boundary": {"method": "r²SCAN", "crystal": "MnP type", "disorientation_deg": 66.63, "energy_J_m2": 0.647, "excess_volume_A": -0.05, "work_of_separation_J_m2": 3.24, "roomiest_hole_radius_A": 1.94, "roomiest_hole_radius_in_the_bulk_A": 1.93, "repeat_in_coincidence_cells": 1, "found_by": "A search of 999 trials on interatomic potentials, ranked by the learned PET-MAD, varied the grains' slide, the boundary's number of atoms and its repeat, at the crystal's composition. r²SCAN relaxed the lowest candidates, and this is the lowest of those that ended soundly, or the simplest that ties with it."}, "doubts": ["Some of these results are doubtful; see the notes after them."], "in_the_perfect_crystal": [{"defect": "the Si interstitial", "searched": {"PET-MAD": {"starts": 164, "forms": 5, "paths": 596}, "r²SCAN": {"forms": 6, "paths": 1, "further_tops_looked_at": 4}}, "forms": [{"form": "A", "antisites": ["Si on Ni"], "atoms_between_sites": ["Ni"], "Si_atom_farthest_off_a_site": {"neighbours_A": {"Ni": [2.18, 2.42, 2.61], "Si": [2.29, 2.3, 2.4, 2.46, 2.77, 2.77]}, "next_atom_beyond_those_A": 3.16, "Voronoi_volume_A3": 12.1, "from_the_nearest_Si_site_A": 2.08, "Bader_charge_e": 0.25}, "host_atoms_well_off_their_sites": 2, "over_the_lowest_form_eV": {"r²SCAN": 0.0}}, {"form": "B", "antisites": ["Si on Ni"], "atoms_between_sites": ["Ni"], "Si_atom_farthest_off_a_site": {"neighbours_A": {"Ni": [2.23, 2.55, 2.57, 2.7], "Si": [2.31, 2.37, 2.48, 2.6, 2.79, 2.82]}, "next_atom_beyond_those_A": 2.91, "Voronoi_volume_A3": 12.7, "from_the_nearest_Si_site_A": 2.12, "Bader_charge_e": 0.37}, "host_atoms_well_off_their_sites": 2, "over_the_lowest_form_eV": {"r²SCAN": 0.26}}, {"form": "C", "antisites": ["Si on Ni"], "atoms_between_sites": ["Ni"], "Si_atom_farthest_off_a_site": {"neighbours_A": {"Ni": [2.26, 2.47, 2.67, 2.82], "Si": [2.31, 2.46, 2.49, 2.54, 2.61, 2.64]}, "next_atom_beyond_those_A": 3.13, "Voronoi_volume_A3": 12.7, "from_the_nearest_Si_site_A": 2.13, "Bader_charge_e": 0.23}, "host_atoms_well_off_their_sites": 2, "over_the_lowest_form_eV": {"r²SCAN": 0.39}}, {"form": "D", "atoms_between_sites": ["Si"], "Si_atom_farthest_off_a_site": {"neighbours_A": {"Ni": [2.23, 2.3, 2.31, 2.34, 2.34, 2.38], "Si": [2.27, 2.27, 2.28, 2.28]}, "next_atom_beyond_those_A": 3.26, "Voronoi_volume_A3": 9.2, "from_the_nearest_Si_site_A": 1.91, "Bader_charge_e": 0.21}, "host_atoms_well_off_their_sites": 1, "over_the_lowest_form_eV": {"r²SCAN": 0.69}}], "main_hops": [{"hop": 1, "between_forms": ["D", "D"], "atoms_that_move_A": [["Si", 1.8], ["Si", 1.73]], "Si_at_the_top": {"neighbours_A": {"Ni": [2.14, 2.18, 2.28, 2.32], "Si": [2.23, 2.3]}, "next_atom_beyond_those_A": 2.66, "Voronoi_volume_A3": 11.5}, "top_over_its_two_ends_eV": {"r²SCAN": [0.46, 0.46]}, "top_over_the_lowest_form_eV": {"r²SCAN": 1.15}}], "lowest_route_in_any_direction": {"hops_in_a_repeat": 2, "repeat_A": 3.34, "highest_hop": 1, "migration_barrier_eV": {"r²SCAN": 1.15, "PBEsol": 1.13, "RPBE": 1.05}}}], "at_the_boundary": [{"defect": "the Si interstitial", "searched": {"PET-MAD": {"starts": 254, "forms": 30, "paths": 970}, "r²SCAN": {"forms": 10, "paths": 6, "further_tops_looked_at": 46}}, "forms": [{"form": "A", "antisites": ["Si on Ni"], "atoms_between_sites": ["Ni"], "Si_atom_farthest_off_a_site": {"height_A": 2.81, "neighbours_A": {"Ni": [2.16, 2.39, 2.54], "Si": [2.28, 2.29, 2.4, 2.46, 2.72]}, "next_atom_beyond_those_A": 2.97, "Voronoi_volume_A3": 12.2, "from_the_nearest_Si_site_A": 2.0}, "host_atoms_well_off_their_sites": 2, "over_the_lowest_form_eV": {"r²SCAN": 0.0}}, {"form": "B", "antisites": ["Si on Ni"], "atoms_between_sites": ["Ni"], "Si_atom_farthest_off_a_site": {"height_A": 1.57, "neighbours_A": {"Ni": [2.17, 2.4, 2.41, 2.49], "Si": [2.35, 2.39, 2.53, 2.68]}, "next_atom_beyond_those_A": 2.86, "Voronoi_volume_A3": 12.2, "from_the_nearest_Si_site_A": 2.1, "Bader_charge_e": 0.44}, "host_atoms_well_off_their_sites": 2, "over_the_lowest_form_eV": {"r²SCAN": 0.32}}, {"form": "C", "antisites": ["Si on Ni"], "atoms_between_sites": ["Ni"], "Si_atom_farthest_off_a_site": {"height_A": 2.9, "neighbours_A": {"Ni": [2.26, 2.42, 2.63, 2.66], "Si": [2.42, 2.43, 2.45, 2.7, 2.71, 2.92]}, "next_atom_beyond_those_A": 3.04, "Voronoi_volume_A3": 13.2, "from_the_nearest_Si_site_A": 2.3, "Bader_charge_e": 0.3}, "host_atoms_well_off_their_sites": 2, "over_the_lowest_form_eV": {"r²SCAN": 0.34}}, {"form": "D", "antisites": ["Si on Ni"], "atoms_between_sites": ["Ni"], "Si_atom_farthest_off_a_site": {"height_A": 1.06, "neighbours_A": {"Ni": [2.29, 2.37, 2.41, 2.56, 2.89], "Si": [2.42, 2.54, 2.56, 2.65, 2.67, 2.76]}, "next_atom_beyond_those_A": 3.1, "Voronoi_volume_A3": 12.5, "from_the_nearest_Si_site_A": 2.13, "Bader_charge_e": 0.35}, "host_atoms_well_off_their_sites": 2, "over_the_lowest_form_eV": {"r²SCAN": 0.4}}, {"form": "E", "antisites": ["Si on Ni"], "atoms_between_sites": ["Ni"], "Si_atom_farthest_off_a_site": {"height_A": 3.07, "neighbours_A": {"Ni": [2.2, 2.53, 2.55], "Si": [2.28, 2.33, 2.45, 2.61]}, "next_atom_beyond_those_A": 2.8, "Voronoi_volume_A3": 13.1, "from_the_nearest_Si_site_A": 1.98}, "host_atoms_well_off_their_sites": 2, "over_the_lowest_form_eV": {"r²SCAN": 0.49}}, {"form": "F", "atoms_between_sites": ["Ni", "Si", "Si"], "Si_atom_farthest_off_a_site": {"height_A": 0.11, "neighbours_A": {"Ni": [2.16, 2.16, 2.36], "Si": [2.26, 2.33, 2.47, 2.67]}, "next_atom_beyond_those_A": 2.87, "Voronoi_volume_A3": 12.0, "from_the_nearest_Si_site_A": 1.19}, "host_atoms_well_off_their_sites": 3, "over_the_lowest_form_eV": {"r²SCAN": 0.55}}, {"form": "G", "antisites": ["Si on Ni"], "atoms_between_sites": ["Ni"], "Si_atom_farthest_off_a_site": {"height_A": 0.93, "neighbours_A": {"Ni": [2.25, 2.39, 2.42, 2.45], "Si": [2.42, 2.45, 2.57, 2.62, 2.83]}, "next_atom_beyond_those_A": 2.9, "Voronoi_volume_A3": 12.6, "from_the_nearest_Si_site_A": 2.2, "Bader_charge_e": 0.32}, "host_atoms_well_off_their_sites": 2, "over_the_lowest_form_eV": {"r²SCAN": 0.56}}, {"form": "H", "atoms_between_sites": ["Si", "Si"], "Si_atom_farthest_off_a_site": {"height_A": 0.18, "neighbours_A": {"Ni": [2.16, 2.23, 2.28, 2.35], "Si": [2.26, 2.26, 2.41, 2.61]}, "next_atom_beyond_those_A": 2.83, "Voronoi_volume_A3": 10.7, "from_the_nearest_Si_site_A": 1.54}, "host_atoms_well_off_their_sites": 2, "over_the_lowest_form_eV": {"r²SCAN": 0.87}}, {"form": "I", "atoms_between_sites": ["Si", "Si"], "Si_atom_farthest_off_a_site": {"height_A": 1.11, "neighbours_A": {"Ni": [2.24, 2.26, 2.3, 2.33, 2.41], "Si": [2.25, 2.33, 2.35, 2.41]}, "next_atom_beyond_those_A": 3.15, "Voronoi_volume_A3": 10.2, "from_the_nearest_Si_site_A": 1.56, "Bader_charge_e": 0.15}, "host_atoms_well_off_their_sites": 2, "over_the_lowest_form_eV": {"r²SCAN": 0.99}}, {"form": "J", "atoms_between_sites": ["Si"], "Si_atom_farthest_off_a_site": {"height_A": 1.89, "neighbours_A": {"Ni": [2.19, 2.32, 2.33, 2.37, 2.38, 2.43], "Si": [2.26, 2.3, 2.31, 2.33]}, "next_atom_beyond_those_A": 3.11, "Voronoi_volume_A3": 9.5, "from_the_nearest_Si_site_A": 1.87, "Bader_charge_e": 0.17}, "host_atoms_well_off_their_sites": 1, "over_the_lowest_form_eV": {"r²SCAN": 1.03}}], "main_hops": [{"hop": 1, "between_forms": ["B", "F"], "atoms_that_move_A": [["Si", 1.29], ["Si", 1.04], ["Ni", 0.94]], "Si_at_the_top": {"height_A": 1.5, "neighbours_A": {"Ni": [2.11, 2.2, 2.3], "Si": [2.27, 2.48, 2.49]}, "next_atom_beyond_those_A": 2.75, "Voronoi_volume_A3": 11.8, "Bader_charge_e": 0.66}, "top_over_its_two_ends_eV": {"r²SCAN": [0.47, 0.25]}, "top_over_the_lowest_form_eV": {"r²SCAN": 0.8}}, {"hop": 2, "between_forms": ["J", "F"], "atoms_that_move_A": [["Si", 1.89], ["Si", 1.24], ["Ni", 0.94]], "Si_at_the_top": {"height_A": 1.89, "neighbours_A": {"Ni": [2.12, 2.3, 2.37, 2.39, 2.66], "Si": [2.26, 2.29, 2.56, 2.64, 2.67]}, "next_atom_beyond_those_A": 3.04, "Voronoi_volume_A3": 11.0, "Bader_charge_e": 0.36}, "top_over_its_two_ends_eV": {"r²SCAN": [0.1, 0.58]}, "top_over_the_lowest_form_eV": {"r²SCAN": 1.13}}, {"hop": 3, "between_forms": ["F", "B"], "atoms_that_move_A": [["Si", 1.8], ["Si", 1.76], ["Ni", 1.75], ["Si", 1.07], ["Ni", 1.03]], "Si_at_the_top": {"height_A": 1.12, "neighbours_A": {"Ni": [2.19, 2.23, 2.41, 2.53], "Si": [2.32, 2.42]}, "next_atom_beyond_those_A": 2.84, "Voronoi_volume_A3": 12.8, "Bader_charge_e": 0.49}, "top_over_its_two_ends_eV": {"r²SCAN": [0.65, 0.88]}, "top_over_the_lowest_form_eV": {"r²SCAN": 1.2}}, {"hop": 4, "between_forms": ["F", "I"], "atoms_that_move_A": [["Si", 2.22], ["Si", 1.08], ["Ni", 1.02], ["Si", 1.0]], "Si_at_the_top": {"height_A": 0.63, "neighbours_A": {"Ni": [2.15, 2.26, 2.3, 2.49], "Si": [2.22, 2.3, 2.31, 2.52]}, "next_atom_beyond_those_A": 2.74, "Voronoi_volume_A3": 10.2}, "top_over_its_two_ends_eV": {"r²SCAN": [0.68, 0.24]}, "top_over_the_lowest_form_eV": {"r²SCAN": 1.23}}, {"hop": 5, "between_forms": ["J", "I"], "atoms_that_move_A": [["Si", 1.45], ["Si", 0.91]], "Si_at_the_top": {"height_A": 1.7, "neighbours_A": {"Ni": [2.14, 2.18, 2.31, 2.32], "Si": [2.25, 2.33]}, "next_atom_beyond_those_A": 2.7, "Voronoi_volume_A3": 11.7, "Bader_charge_e": 0.36}, "top_over_its_two_ends_eV": {"r²SCAN": [0.34, 0.39]}, "top_over_the_lowest_form_eV": {"r²SCAN": 1.37}}], "lowest_route_along_[001]": {"hops_in_a_repeat": 6, "repeat_A": {"[001]": 5.57, "[1-10]": 6.11}, "highest_hop": 5, "migration_barrier_eV": {"r²SCAN": 1.37, "PBEsol": 1.35, "RPBE": 1.19}}, "lowest_route_along_[1-10]": {"hops_in_a_repeat": 2, "repeat_A": {"[001]": 0.0, "[1-10]": 6.11}, "highest_hop": 3, "migration_barrier_eV": {"r²SCAN": 1.2, "PBEsol": 1.16, "RPBE": 0.96}}}], "result": {"in the perfect crystal": {"migration_barrier_eV": {"r²SCAN": 1.15, "PBEsol": 1.13, "RPBE": 1.05}}, "along [001]": {"migration_barrier_eV": {"r²SCAN": 1.37, "PBEsol": 1.35, "RPBE": 1.19}}, "along [1-10]": {"migration_barrier_eV": {"r²SCAN": 1.2, "PBEsol": 1.16, "RPBE": 0.96}}, "segregation_energy_eV_negative_if_bound": {"r²SCAN": -0.63, "PBEsol": -0.56, "RPBE": -0.51}, "easiest_top_over_the_lowest_state_in_the_perfect_crystal_eV": {"r²SCAN": 0.57, "PBEsol": 0.6, "RPBE": 0.45}, "easiest_direction_less_the_perfect_crystal_eV": {"r²SCAN": 0.05, "PBEsol": 0.02, "RPBE": -0.09}, "agreement": "In RPBE the migration barrier is lower along the boundary. In r²SCAN and PBEsol the difference is within 0.05 eV of zero. They span 0.14 eV, or 156% of the largest.", "with_the_segregation_energy_counted": {"about": "That difference plus the segregation energy is the change in the activation energy of the flux that this defect carries, while it's dilute and in equilibrium with the perfect crystal. A strongly bound one soon fills its sites, and then gains less. Another defect may carry more.", "easiest_direction_less_the_perfect_crystal_eV": {"r²SCAN": -0.58, "PBEsol": -0.53, "RPBE": -0.61}, "agreement": "The methods agree on the sign. In r²SCAN, PBEsol and RPBE that flux has a lower activation energy along the boundary. They span 0.08 eV, or 13% of the largest."}, "log10_rates": {"about": "The common logarithm of (kT/h) exp(−E/kT), per second, with that migration barrier as E. The prefactor is assumed, and entropies and correlation are left out, so it may be off by a few powers of ten. It's for a defect that is already there.", "at_100_C": {"easiest direction": {"r²SCAN": -3.3, "PBEsol": -2.8, "RPBE": -0.1, "spread": 3.2}, "perfect crystal": {"r²SCAN": -2.6, "PBEsol": -2.4, "RPBE": -1.3, "spread": 1.3}}, "at_400_C": {"easiest direction": {"r²SCAN": 4.2, "PBEsol": 4.5, "RPBE": 6.0, "spread": 1.8}, "perfect crystal": {"r²SCAN": 4.5, "PBEsol": 4.7, "RPBE": 5.3, "spread": 0.8}}}}, "structures": {"of": "the Si interstitial, at the boundary, relaxed in r²SCAN", "cell_A": [[5.5689, 6.1081, 0.0], [-5.5689, 6.1081, 0.0], [0.0, 0.0, 25.0817]], "boundary_at_z_A": 12.54, "symbols": "Ni Ni Ni Ni Ni Ni Ni Ni Ni Ni Ni Ni Si Si Si Si Si Si Si Si Si Si Si Si Ni Ni Ni Ni Ni Ni Ni Ni Ni Ni Ni Ni Ni Ni Ni Ni Ni Ni Ni Ni Ni Ni Ni Ni Ni Ni Ni Ni Ni Ni Ni Ni Ni Ni Ni Ni Ni Ni Ni Ni Ni Ni Ni Ni Ni Ni Ni Ni Ni Ni Ni Ni Ni Ni Ni Ni Ni Ni Ni Ni Si Si Si Si Si Si Si Si Si Si Si Si Si Si Si Si Si Si Si Si Si Si Si Si Si Si Si Si Si Si Si Si Si Si Si Si Si Si Si Si Si Si Si Si Si Si Si Si Si Si Si Si Si Si Si Si Si Si Si Si Si", "lowest_form_A": [[5.26, 5.53, 0.01], [3.11, 4.83, 1.3], [0.39, 1.62, 1.34], [3.17, 4.68, 23.75], [0.33, 1.78, 23.78], [2.47, 2.48, 25.08], [5.26, 11.64, 0.01], [3.11, 10.94, 1.3], [0.39, 7.73, 1.34], [3.17, 10.78, 23.75], [0.33, 7.89, 23.78], [2.47, 8.59, 25.08], [4.61, 3.31, 0.41], [3.81, 0.9, 0.97], [0.95, 5.47, 1.93], [3.74, 2.42, 23.15], [1.02, 3.96, 24.11], [1.82, 0.26, 24.67], [4.61, 9.42, 0.41], [3.81, 7.01, 0.97], [0.95, 11.58, 1.93], [3.74, 8.52, 23.15], [1.02, 10.06, 24.11], [1.82, 6.37, 24.67], [5.22, 3.78, 2.72], [2.45, 0.82, 2.85], [0.34, 5.97, 4.13], [3.13, 3.0, 4.18], [5.21, 2.07, 5.5], [2.45, 5.16, 5.5], [0.31, 4.16, 6.87], [3.16, 1.23, 6.95], [5.16, 0.19, 8.28], [2.49, 3.37, 8.39], [0.3, 2.22, 9.7], [4.48, 6.22, 10.46], [2.46, 1.41, 11.22], [5.46, 4.19, 11.44], [3.06, 3.51, 12.66], [0.35, 0.49, 12.57], [2.46, 1.18, 13.89], [5.16, 4.41, 13.97], [0.34, 2.3, 15.38], [3.11, 5.25, 15.42], [5.22, 0.14, 16.75], [2.44, 3.11, 16.79], [0.34, 4.11, 18.12], [3.12, 0.98, 18.17], [5.23, 2.0, 19.53], [2.44, 4.99, 19.58], [0.34, 5.98, 20.9], [3.13, 2.85, 20.94], [5.24, 3.84, 22.23], [2.44, 0.7, 22.37], [5.21, 9.89, 2.72], [2.45, 6.92, 2.85], [0.35, 12.09, 4.14], [3.12, 9.1, 4.17], [5.24, 8.15, 5.5], [2.44, 11.27, 5.53], [0.34, 10.27, 6.95], [3.12, 7.31, 6.89], [5.37, 6.33, 8.2], [2.44, 9.44, 8.32], [0.32, 8.45, 9.64], [3.2, 11.53, 9.77], [2.37, 7.44, 11.12], [5.11, 10.37, 11.25], [3.08, 9.63, 12.61], [0.29, 6.6, 12.61], [2.49, 7.29, 13.84], [5.16, 10.52, 13.94], [0.34, 8.38, 15.32], [3.1, 11.35, 15.44], [5.22, 6.24, 16.74], [2.43, 9.21, 16.79], [0.34, 10.21, 18.11], [3.11, 7.09, 18.17], [5.23, 8.11, 19.54], [2.44, 11.1, 19.58], [0.34, 12.09, 20.9], [3.12, 8.96, 20.94], [5.24, 9.95, 22.23], [2.44, 6.81, 22.36], [1.88, 3.1, 2.22], [4.64, 1.57, 3.26], [3.74, 5.22, 3.6], [0.96, 3.72, 4.6], [1.86, 1.3, 5.06], [4.66, 5.88, 6.04], [3.71, 3.49, 6.45], [0.99, 1.96, 7.41], [1.74, 5.65, 7.66], [4.71, 4.18, 8.99], [3.68, 1.61, 9.25], [0.5, 6.18, 10.37], [1.7, 3.56, 10.8], [4.59, 2.12, 11.58], [3.76, 5.68, 12.47], [0.92, 2.66, 13.09], [1.7, 5.11, 13.57], [4.62, 0.55, 14.53], [3.67, 2.92, 14.86], [0.9, 4.52, 15.87], [1.86, 0.88, 16.23], [4.62, 2.4, 17.24], [3.7, 4.83, 17.66], [0.92, 0.27, 18.65], [1.86, 2.71, 19.04], [4.64, 4.26, 20.02], [3.72, 0.59, 20.45], [0.93, 2.1, 21.47], [1.88, 4.58, 21.82], [4.68, 0.02, 22.86], [1.88, 9.2, 2.22], [4.65, 7.67, 3.26], [3.72, 11.32, 3.6], [0.94, 9.85, 4.63], [1.81, 7.42, 5.04], [4.62, 12.0, 6.01], [3.7, 9.56, 6.41], [0.89, 8.02, 7.41], [1.94, 11.7, 7.81], [4.69, 10.12, 8.86], [3.7, 7.75, 9.06], [1.09, 12.12, 10.28], [1.98, 9.72, 10.61], [4.52, 8.19, 11.66], [3.71, 11.9, 12.2], [0.96, 8.81, 13.02], [1.74, 11.21, 13.55], [4.66, 6.7, 14.53], [3.66, 9.06, 14.84], [0.9, 10.62, 15.87], [1.86, 6.98, 16.21], [4.62, 8.51, 17.26], [3.7, 10.94, 17.67], [0.92, 6.38, 18.65], [1.86, 8.82, 19.04], [4.64, 10.37, 20.02], [3.72, 6.69, 20.45], [0.93, 8.21, 21.46], [1.88, 10.68, 21.82], [4.67, 6.13, 22.86], [2.66, 5.33, 9.73]], "top_of_the_easiest_route_A": [[5.26, 5.53, 0.01], [3.11, 4.83, 1.3], [0.39, 1.62, 1.34], [3.17, 4.68, 23.75], [0.33, 1.78, 23.78], [2.47, 2.48, 25.08], [5.26, 11.64, 0.01], [3.11, 10.94, 1.3], [0.39, 7.73, 1.34], [3.17, 10.78, 23.75], [0.33, 7.89, 23.78], [2.47, 8.59, 25.08], [4.61, 3.31, 0.41], [3.81, 0.9, 0.97], [0.95, 5.47, 1.93], [3.74, 2.42, 23.15], [1.02, 3.96, 24.11], [1.82, 0.26, 24.67], [4.61, 9.42, 0.41], [3.81, 7.01, 0.97], [0.95, 11.58, 1.93], [3.74, 8.52, 23.15], [1.02, 10.06, 24.11], [1.82, 6.37, 24.67], [5.22, 3.76, 2.7], [2.45, 0.8, 2.84], [0.34, 5.94, 4.14], [3.13, 2.96, 4.15], [5.23, 2.0, 5.47], [2.44, 5.12, 5.48], [0.32, 4.13, 6.78], [3.14, 1.16, 6.97], [5.2, 0.2, 8.29], [2.44, 3.34, 8.24], [0.37, 2.34, 9.5], [3.09, 5.57, 9.42], [2.53, 1.46, 11.2], [5.6, 4.4, 11.57], [3.08, 3.68, 12.6], [0.33, 0.78, 12.53], [2.46, 1.46, 14.04], [5.19, 4.66, 14.05], [0.35, 2.53, 15.5], [3.13, 5.49, 15.53], [5.2, 0.33, 16.8], [2.42, 3.31, 16.86], [0.33, 4.26, 18.16], [3.12, 1.13, 18.25], [5.21, 2.1, 19.59], [2.43, 5.09, 19.62], [0.33, 6.03, 20.94], [3.13, 2.91, 20.96], [5.23, 3.87, 22.24], [2.43, 0.72, 22.39], [5.21, 9.88, 2.69], [2.45, 6.91, 2.86], [0.34, 12.05, 4.12], [3.12, 9.06, 4.16], [5.22, 8.1, 5.46], [2.44, 11.23, 5.5], [0.36, 10.25, 6.85], [3.12, 7.24, 6.95], [5.28, 6.29, 8.25], [2.44, 9.41, 8.33], [0.31, 8.55, 9.65], [3.15, 11.67, 9.62], [2.39, 7.72, 10.83], [6.3, 10.78, 11.89], [3.06, 9.74, 12.58], [0.33, 6.88, 12.65], [2.37, 7.73, 14.32], [5.18, 10.82, 14.06], [0.31, 8.64, 15.51], [3.11, 11.62, 15.43], [5.22, 6.44, 16.85], [2.42, 9.41, 16.8], [0.33, 10.36, 18.12], [3.12, 7.25, 18.3], [5.22, 8.21, 19.6], [2.43, 11.19, 19.6], [0.35, 12.14, 20.94], [3.12, 9.01, 20.94], [5.23, 9.97, 22.23], [2.42, 6.83, 22.39], [1.88, 3.09, 2.21], [4.66, 1.54, 3.24], [3.73, 5.18, 3.58], [0.96, 3.67, 4.56], [1.86, 1.26, 5.05], [4.63, 5.85, 6.01], [3.73, 3.42, 6.37], [0.96, 1.88, 7.32], [1.72, 5.58, 7.68], [4.64, 4.1, 8.76], [3.72, 1.67, 9.24], [0.9, 6.19, 10.19], [2.06, 3.67, 10.44], [4.63, 2.28, 11.59], [3.71, 7.54, 12.63], [0.99, 2.9, 13.31], [1.94, 5.52, 13.62], [4.64, 0.85, 14.53], [3.67, 3.22, 14.9], [0.94, 4.76, 15.92], [1.86, 1.08, 16.32], [4.57, 2.57, 17.34], [3.71, 5.01, 17.73], [0.93, 0.4, 18.72], [1.82, 2.84, 19.09], [4.63, 4.35, 20.04], [3.73, 0.66, 20.5], [0.95, 2.15, 21.5], [1.86, 4.61, 21.84], [4.66, 0.04, 22.88], [1.89, 9.19, 2.22], [4.65, 7.65, 3.24], [3.72, 11.29, 3.59], [0.95, 9.8, 4.59], [1.84, 7.37, 5.06], [4.61, 11.97, 6.02], [3.69, 9.5, 6.4], [0.9, 8.01, 7.4], [1.84, 11.67, 7.77], [4.62, 10.19, 8.72], [3.81, 7.75, 9.13], [0.93, 12.3, 10.27], [1.97, 9.96, 10.54], [5.05, 9.0, 11.42], [4.1, 11.66, 11.75], [0.86, 9.04, 13.23], [1.83, 11.51, 13.42], [4.74, 6.87, 14.66], [3.76, 9.39, 14.95], [0.95, 10.89, 15.88], [1.8, 7.16, 16.44], [4.58, 8.68, 17.36], [3.7, 11.11, 17.68], [0.9, 6.5, 18.72], [1.81, 8.96, 19.07], [4.61, 10.46, 20.03], [3.74, 6.76, 20.52], [0.94, 8.25, 21.5], [1.87, 10.72, 21.84], [4.66, 6.15, 22.88], [3.69, 5.54, 11.53]]}, "notes_on_the_results": {"doubts": ["For the Si interstitial, at the boundary: its lowest form has an atom on another element's site, and might come apart.", "For the Si interstitial, at the boundary: its route along [1-10] passes a form with an atom on another element's site, and such routes weren't sought systematically.", "For the Si interstitial, at the boundary: its highest hop along [1-10] moves 5 atoms at once, by 7.4 Å in all, in a cell only 8.3 Å wide, so its barrier may depend on that width.", "For the Si interstitial, in the perfect crystal: its lowest form has an atom on another element's site, and might come apart."]}, "run_times": ["search for forms and paths on the learned potential PET-MAD (145 atoms): 4,796 s on 16 vCPUs (Intel Xeon).", "r²SCAN relaxations of forms, paths and saddles in the DFT code, 35 runs (97 to 145 atoms): 80 to 2,135 s each on 8 vCPUs (AMD EPYC, Intel Xeon).", "search for forms and paths on the learned potential PET-MAD, 14 runs (97 to 145 atoms): 4 to 4,190 s each on 8 vCPUs (AMD EPYC).", "r²SCAN single point, with a search for lower electronic states, in the DFT code, 16 runs (144 to 145 atoms): 32 to 45 s each on one H200.", "PBEsol stresses of the perfect crystal, for its lattice, in the DFT code (8 atoms): 54 s on 16 vCPUs (AMD EPYC).", "PBEsol single point, with a search for lower electronic states, in the DFT code, 4 runs (144 to 145 atoms): 18 to 26 s each on one H200.", "RPBE stresses of the perfect crystal, for its lattice, in the DFT code (8 atoms): 49 s on 16 vCPUs (AMD EPYC).", "RPBE single point, with a search for lower electronic states, in the DFT code, 4 runs (144 to 145 atoms): 17 to 20 s each on one H200.", "r²SCAN single point, with a search for lower electronic states, in the DFT code, 6 runs (96 to 97 atoms): 344 to 547 s each on 8 vCPUs (AMD EPYC).", "PBEsol single point, with a search for lower electronic states, in the DFT code, 3 runs (96 to 97 atoms): 172 to 302 s each on 8 vCPUs (AMD EPYC).", "RPBE single point, with a search for lower electronic states, in the DFT code, 3 runs (96 to 97 atoms): 156 to 250 s each on 8 vCPUs (AMD EPYC)."]}